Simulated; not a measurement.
{"formula": "Ba2Sb2O2Se3", "space_group": "C2/m", "property": "a calculation that gave no result", "of": {"calculation": "band gap's change with temperature"}, "method": {"name": "the non-adiabatic theory of Allen, Heine and Cardona, with r²SCAN's electrons and harmonic phonons from displaced atoms in a supercell", "program": "VASP 6.6.1, and our DFT code for the ground state and the response to a field"}, "notes": ["The remaining notes are on the crystal's structure and ground state.", "Without spin–orbit coupling, a narrow gap in r²SCAN+rVV10 of a compound of Sb, Te, Hg or Tl can be too wide as well as too narrow."], "structure": {"cell": {"a": 13.799, "b": 4.124, "c": 9.844, "beta": 124.41}, "sites": [["Ba", "4i", 0.0937, 0, 0.3903], ["Sb", "4i", 0.3129, 0, 0.8584], ["O", "4i", 0.3152, 0, 0.662], ["Se", "2a", 0, 0, 0], ["Se", "4i", 0.3586, 0, 0.2843]], "relaxed_in": "r²SCAN+rVV10", "starting_structure": "a guess, made by putting other elements into another crystal's structure, and relaxing or resizing it with learned potentials"}, "ground_state": {"method": "r²SCAN+rVV10", "program": "our DFT code", "energy_above_hull_meV_per_atom": 0, "magnetic_order": "none"}, "notes_on_the_results": {"notes": ["In r²SCAN it has an imaginary phonon, of 5i meV, away from Γ, so there are no harmonic vibrations to average over. So soft a mode depends on the functional and the meshes, and needn't mean that the crystal distorts. That phonon's wave vector is (1, 0, 0), in the reciprocal axes of the cell that is given.", "The vibrations are calculated without rVV10, in the cell that was relaxed with it, so this may come from the calculation and not from the crystal."]}, "run_times": {"this_calculation": ["Our DFT code, r²SCAN single point (9 atoms, 108 k-points): 8 s on 4 vCPUs (AMD EPYC).", "Our DFT code, r²SCAN DFPT permittivity and Born charges with their ground state (9 atoms, 108 k-points, further k-points of its own for the field's response): 57 s on 16 vCPUs (AMD EPYC).", "The learned potential PET-OMAD, relaxation, and quasi-harmonic phonons in supercells (9-atom unit cell): 82 s on 4 vCPUs (AMD EPYC).", "The learned potential PET-MAD, relaxation, and quasi-harmonic phonons in supercells (9-atom unit cell): 1.8 min on 4 vCPUs (AMD EPYC)."]}}